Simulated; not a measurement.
{"material": "F-43m SiC(110) on Fd-3m La₂Zr₂O₇(110)", "family": "junctions of semiconductors and insulators", "design": {"substrate": "La2Zr2O7", "film": "SiC", "fit": 1}, "method": "One abrupt interface between two stoichiometric slabs in vacuum, at 0 K, with the film strained to the substrate. Indices are on the axes of each space group's standard setting. Each crystal was relaxed beforehand in r²SCAN+rVV10 in VASP. The learned potential PET-MAD ranked its faces and endings, and with D3 chose the arrangement, and but for magnetic metals and some other magnets set the film's thinning and inner displacements and each slab's far face, which DFT holds as they are. r²SCAN+rVV10 in our DFT code (PAW, 480 eV, dipole correction) relaxed up to 6 Å on each side of the interface, and the same atoms of each slab alone, for up to three pairs of endings. The values are those of the pair with the highest work of separation less the cost of its two cuts, which is the potential's less what the bare slabs gain in DFT. Band edges are those of the unstrained bulk crystals in HSE06, plus any spin–orbit shift from r²SCAN in VASP, lined up by the atoms' potentials in each slab's middle, and followed to the interface along any field there.", "check_against_measurements": {"summary": "The valence offsets were compared with published measurements on 103 pairs, whatever face was measured, and the conduction offsets on 40, many of them derived from measured gaps. They were 0.91 and 0.93 eV off (root mean square). Half of the valence offsets were within 0.38 eV, but 19 missed by over 1 eV, and the worst by 3.9 eV. Sorted afterwards, those with a face that is said to be made neutral by a partly filled plane, or with a warning of a field, did no better than predicting no change, and those with a gap of over 6 eV were about 1.2 eV off. The work and the dipole are unchecked. About a fifth of the library was added after this comparison: most of its magnets, ordered alloys and semimetals, every crystal of over 24 atoms, and those with Pr, Nd or a noble gas.", "properties": {"valence offset": {"bar": "missed, with a mean error in a change of 0.92 eV, against a bar of 0.35 and 1.76 for predicting no change", "least_change_taken_as_resolved": "0.95 eV"}, "conduction offset": {"bar": "missed, with a mean error in a change of 0.70 eV, against a bar of 0.35 and 1.42 for predicting no change", "least_change_taken_as_resolved": "0.95 eV"}}}, "known_limit": "Our DFT code often warns that a k-mesh, which is shifted off Γ, lacks the crystal's symmetry. For 107 bulk crystals with that warning, the HSE06 gaps were within 0.1 eV of VASP's. Its effect on the slabs is untested.", "warnings": ["Nothing tests how far the two crystals would react in time, or whether this interface could be grown. Other faces, endings or oxygen contents can give very different values."], "caution": "Some of these results are doubtful; see the notes after them.", "substrate": {"formula": "La2Zr2O7", "space_group": "Fd-3m", "lattice_lengths_A": [10.784, 10.784, 10.784], "face": "(110)", "cells_in_the_ending": 1, "outer_planes_before_relaxing": "O₂, LaZr at 0.3 Å, O₂ at 0.7 Å, La₂Zr₂O₆ at 2.2 Å (the cut goes through a plane of O₄, and leaves it partly filled, with O₂)", "on_the_relaxed_bare_face": "each element's outermost atom lies at a depth of 0.0 Å for O, 0.2 Å for La and 0.3 Å for Zr", "hse06_gap_eV": 5.55, "r2scan_rvv10_gap_without_spin_orbit_coupling_eV": 4.49, "spin_orbit_coupling_included": true, "bare_ionisation_energy_eV": 6.64, "bare_electron_affinity_eV": 1.1}, "film": {"formula": "SiC", "space_group": "F-43m", "lattice_lengths_A": [4.35, 4.35, 4.35], "face": "(110)", "cells_in_the_ending": 1, "outer_planes_before_relaxing": "SiC, SiC at 1.5 Å", "on_the_relaxed_bare_face": "each element's outermost atom lies at a depth of 0.0 Å for C and 0.2 Å for Si", "note": "The lattice lengths are the unstrained crystal's, and the bare levels the strained film's.", "hse06_gap_eV": 2.22, "r2scan_rvv10_gap_without_spin_orbit_coupling_eV": 1.68, "spin_orbit_coupling_included": false, "bare_ionisation_energy_eV": 6.81, "bare_electron_affinity_eV": 4.58}, "fit": "6 cells of SiC(110) on 1 of La₂Zr₂O₇(110), with [1-1-1] along [1-10], in 82.2 Å² and 254 atoms; the film is strained by +1.2% and +1.2% in the plane and −0.2% along its normal", "values": {"valence_offset_eV": 1.34, "conduction_offset_eV": -1.99, "work_of_separation_J_per_m2": 1.37, "shortest_distance_across_A": 1.67, "interface_dipole_eV": 1.5, "alignment": "straddling (type I), with the lower conduction edge in SiC and the higher valence edge in SiC"}, "standard_errors": {}, "definitions": {"valence_offset_eV": "The film's valence edge less the substrate's.", "conduction_offset_eV": "The film's conduction edge less the substrate's.", "work_of_separation_J_per_m2": "The energy to part the interface into two relaxed slabs, with the film still strained.", "shortest_distance_across_A": "The shortest distance between an atom of the substrate and one of the film.", "interface_dipole_eV": "How far joining raises the film's levels against the substrate's, from where a common vacuum level puts them."}, "search": ["the learned potential PET-MAD, with D3's dispersion, relaxed 32 placings, and has a work of separation of 1.39 J/m² for this one", "La₂Zr₂O₇ ends, before relaxing and in one cell of its face, in O₂, LaZr at 0.3 Å, O₂ at 0.7 Å, La₂Zr₂O₆ at 2.2 Å (the cut goes through a plane of O₄, and leaves it partly filled, with O₂)", "SiC ends, before relaxing and in one cell of its face, in SiC, SiC at 1.5 Å"], "other_endings": [], "bonding": "shortest distance across 1.67 Å (Si–O, the film's atom first); contacts within 1.17 times their covalent radii and 0.7 Å of both atoms' shortest: Si–O 2.4 per nm² at 1.67–1.68 Å, C–Zr 1.2 per nm² at 2.33 Å, C–La 3.6 per nm² at 2.95–3.07 Å, Si–La 1.2 per nm² at 3.07 Å", "structure": {"cell_A": [[7.625, 0.0, 0.0], [0.0, 10.784, 0.0], [0.0, 0.0, 51.2]], "symbols": "O O La Zr O O La La Zr Zr O O O O O O O O O O La La Zr Zr O O O O La La Zr Zr O O O O O O O O O O La La Zr Zr O O O O La La Zr Zr O O O O O O O O O O La La Zr Zr O O O O La La Zr Zr O O O O O O O O O O La La Zr Zr O O O O La La Zr Zr O O O O O O O O La Zr O O Si C Si C Si C Si C Si C Si C Si C Si C Si C Si C Si C Si C Si C Si C Si C Si C Si C Si C Si C Si C Si C Si C Si C Si C Si C Si C Si C Si C Si C Si C Si C Si C Si C Si C Si C Si C Si C Si C Si C Si C Si C Si C Si C Si C Si C Si C Si C Si C Si C Si C Si C Si C Si C Si C Si C Si C Si C Si C Si C Si C Si C Si C Si C Si C Si C Si C Si C Si C Si C Si C Si C Si C", "substrate_atoms": 110, "positions_from_the_learned_potential_A": [[5.93, 8.13, 6.63], [1.7, 8.14, 6.62], [3.81, 9.62, 6.85], [7.62, 9.26, 6.95], [1.49, 0.01, 7.18], [6.13, 0.01, 7.17], [1.93, 6.74, 8.63], [5.7, 6.74, 8.62], [1.81, 1.2, 8.79], [5.82, 1.2, 8.79], [3.81, 8.34, 8.66], [0.0, 5.55, 8.78], [0.0, 2.13, 8.72], [3.81, 0.68, 8.5], [0.0, 8.57, 8.78], [3.81, 5.23, 8.71], [1.6, 10.75, 10.31], [2.25, 2.71, 10.17], [5.37, 2.71, 10.16], [6.03, 10.75, 10.32], [7.62, 4.05, 10.47], [3.81, 9.31, 10.7], [7.62, 9.36, 10.69], [3.81, 4.12, 10.47], [6.03, 8.11, 10.95], [5.38, 5.39, 10.98], [2.24, 5.39, 10.98], [1.6, 8.11, 10.96], [5.72, 1.35, 12.51], [1.91, 1.35, 12.51], [5.72, 6.74, 12.51], [1.91, 6.74, 12.51], [0.0, 2.7, 12.51], [3.81, 0.0, 12.51], [3.81, 7.63, 12.51], [0.0, 5.85, 12.51], [3.81, 3.16, 12.51], [0.0, 10.32, 12.51], [5.39, 5.39, 14.09], [6.05, 8.09, 14.09], [1.58, 8.09, 14.09], [2.23, 5.39, 14.09], [3.81, 9.44, 14.42], [0.0, 4.04, 14.42], [3.81, 4.04, 14.42], [0.0, 9.44, 14.42], [2.23, 2.7, 14.75], [1.58, 0.0, 14.75], [6.05, 0.0, 14.75], [5.39, 2.7, 14.75], [1.91, 6.74, 16.33], [5.72, 6.74, 16.33], [1.91, 1.35, 16.33], [5.72, 1.35, 16.33], [3.81, 8.09, 16.33], [0.0, 5.39, 16.33], [0.0, 2.23, 16.33], [3.81, 0.46, 16.33], [0.0, 8.55, 16.33], [3.81, 4.93, 16.33], [1.58, 0.0, 17.91], [2.23, 2.7, 17.91], [5.39, 2.7, 17.91], [6.05, 0.0, 17.91], [0.0, 4.04, 18.23], [3.81, 9.44, 18.23], [0.0, 9.44, 18.23], [3.81, 4.04, 18.23], [6.05, 8.09, 18.56], [5.39, 5.39, 18.56], [2.23, 5.39, 18.56], [1.58, 8.09, 18.56], [5.72, 1.35, 20.14], [1.91, 1.35, 20.14], [5.72, 6.74, 20.14], [1.91, 6.74, 20.14], [0.0, 2.7, 20.14], [3.81, 0.0, 20.14], [3.81, 7.63, 20.14], [0.0, 5.85, 20.14], [3.81, 3.16, 20.14], [0.0, 10.32, 20.14], [5.31, 5.4, 21.62], [6.07, 8.21, 21.56], [1.6, 8.15, 21.65], [2.22, 5.46, 21.78], [3.87, 9.18, 21.98], [7.57, 4.19, 22.09], [3.8, 4.16, 22.15], [0.01, 9.37, 22.01], [2.21, 2.74, 22.41], [1.62, 0.03, 22.38], [5.98, 0.04, 22.3], [5.45, 2.81, 22.34], [1.87, 6.62, 24.13], [5.62, 6.48, 24.75], [1.82, 1.33, 23.83], [5.85, 1.39, 23.73], [3.83, 8.25, 24.13], [7.5, 5.53, 23.88], [0.03, 2.24, 24.02], [3.86, 1.22, 24.31], [0.06, 8.44, 23.92], [3.8, 5.12, 24.03], [1.6, 10.53, 25.24], [6.26, 10.68, 25.06], [3.98, 10.12, 25.73], [7.58, 9.33, 25.7], [5.63, 8.6, 26.43], [0.3, 7.15, 26.29], [4.8, 5.18, 44.36], [3.06, 5.41, 44.58], [2.39, 4.46, 43.13], [5.59, 6.29, 43.1], [4.94, 5.36, 41.53], [3.03, 5.36, 41.56], [2.4, 4.46, 40.02], [5.58, 6.27, 40.02], [4.94, 5.36, 38.49], [3.04, 5.36, 38.49], [2.4, 4.46, 36.95], [5.58, 6.26, 36.95], [4.94, 5.36, 35.42], [3.04, 5.36, 35.42], [2.4, 4.46, 33.88], [5.58, 6.26, 33.88], [4.95, 5.37, 32.34], [3.04, 5.37, 32.35], [2.4, 4.48, 30.82], [5.58, 6.25, 30.79], [4.97, 5.37, 29.18], [3.07, 5.38, 29.23], [2.26, 4.27, 27.98], [5.61, 6.22, 27.71], [4.8, 10.57, 44.36], [3.06, 0.02, 44.58], [2.39, 9.85, 43.13], [5.59, 0.9, 43.1], [4.94, 10.75, 41.53], [3.03, 10.75, 41.56], [2.4, 9.85, 40.02], [5.58, 0.87, 40.02], [4.94, 10.75, 38.49], [3.04, 10.75, 38.49], [2.4, 9.85, 36.95], [5.58, 0.87, 36.95], [4.94, 10.75, 35.42], [3.04, 10.75, 35.42], [2.4, 9.85, 33.88], [5.58, 0.87, 33.88], [4.94, 10.74, 32.37], [3.04, 10.76, 32.37], [2.39, 9.83, 30.89], [5.58, 0.86, 30.83], [4.93, 10.71, 29.31], [3.04, 0.0, 29.34], [2.23, 9.63, 28.19], [5.55, 0.86, 27.78], [7.34, 3.38, 44.36], [5.6, 3.61, 44.58], [4.94, 2.66, 43.13], [0.51, 4.49, 43.1], [7.48, 3.56, 41.53], [5.57, 3.56, 41.56], [4.94, 2.66, 40.02], [0.5, 4.47, 40.02], [7.48, 3.56, 38.49], [5.58, 3.57, 38.49], [4.94, 2.66, 36.95], [0.49, 4.46, 36.95], [7.48, 3.56, 35.42], [5.58, 3.57, 35.42], [4.94, 2.66, 33.88], [0.49, 4.46, 33.88], [7.49, 3.58, 32.34], [5.58, 3.57, 32.35], [4.94, 2.67, 30.84], [0.5, 4.47, 30.8], [7.5, 3.63, 29.19], [5.6, 3.58, 29.26], [4.79, 2.47, 28.05], [0.54, 4.55, 27.74], [7.34, 8.77, 44.36], [5.6, 9.01, 44.58], [4.94, 8.06, 43.13], [0.51, 9.88, 43.1], [7.48, 8.95, 41.53], [5.57, 8.95, 41.56], [4.94, 8.06, 40.02], [0.5, 9.86, 40.02], [7.48, 8.95, 38.49], [5.58, 8.96, 38.49], [4.94, 8.05, 36.95], [0.49, 9.86, 36.95], [7.48, 8.95, 35.42], [5.58, 8.96, 35.42], [4.94, 8.05, 33.88], [0.49, 9.86, 33.88], [7.47, 8.94, 32.37], [5.57, 8.95, 32.36], [4.93, 8.03, 30.83], [0.49, 9.86, 30.85], [7.44, 8.91, 29.34], [5.57, 8.94, 29.31], [4.97, 7.92, 27.81], [0.48, 9.9, 27.87], [2.26, 1.58, 44.36], [0.52, 1.82, 44.58], [7.48, 0.87, 43.13], [3.05, 2.69, 43.1], [2.39, 1.76, 41.53], [0.49, 1.77, 41.56], [7.48, 0.87, 40.02], [3.04, 2.67, 40.02], [2.4, 1.76, 38.49], [0.49, 1.77, 38.49], [7.48, 0.86, 36.95], [3.04, 2.67, 36.95], [2.4, 1.76, 35.42], [0.49, 1.77, 35.42], [7.48, 0.86, 33.88], [3.04, 2.67, 33.88], [2.4, 1.77, 32.36], [0.5, 1.78, 32.36], [7.48, 0.87, 30.87], [3.04, 2.67, 30.81], [2.39, 1.78, 29.26], [0.5, 1.82, 29.29], [7.3, 0.71, 28.11], [3.05, 2.66, 27.76], [2.26, 6.98, 44.36], [0.52, 7.21, 44.58], [7.48, 6.26, 43.13], [3.05, 8.09, 43.1], [2.39, 7.15, 41.53], [0.49, 7.16, 41.56], [7.48, 6.26, 40.02], [3.04, 8.06, 40.02], [2.4, 7.16, 38.49], [0.49, 7.16, 38.49], [7.48, 6.26, 36.95], [3.04, 8.06, 36.95], [2.4, 7.16, 35.42], [0.49, 7.16, 35.42], [7.48, 6.26, 33.88], [3.04, 8.06, 33.88], [2.39, 7.15, 32.35], [0.49, 7.16, 32.34], [7.49, 6.26, 30.79], [3.02, 8.05, 30.81], [2.4, 7.16, 29.21], [0.51, 7.18, 29.24], [7.47, 6.26, 27.65], [3.11, 8.16, 27.75]], "relaxed_positions_A": [[5.93, 8.13, 6.63], [1.7, 8.14, 6.62], [3.81, 9.62, 6.85], [7.62, 9.26, 6.95], [1.49, 0.01, 7.18], [6.13, 0.01, 7.17], [1.93, 6.74, 8.63], [5.7, 6.74, 8.62], [1.81, 1.2, 8.79], [5.82, 1.2, 8.79], [3.81, 8.34, 8.66], [0.0, 5.55, 8.78], [0.0, 2.13, 8.72], [3.81, 0.68, 8.5], [0.0, 8.57, 8.78], [3.81, 5.23, 8.71], [1.6, 10.75, 10.31], [2.25, 2.71, 10.17], [5.37, 2.71, 10.16], [6.03, 10.75, 10.32], [7.62, 4.05, 10.47], [3.81, 9.31, 10.7], [7.62, 9.36, 10.69], [3.81, 4.12, 10.47], [6.03, 8.11, 10.95], [5.38, 5.39, 10.98], [2.24, 5.39, 10.98], [1.6, 8.11, 10.96], [5.72, 1.35, 12.51], [1.91, 1.35, 12.51], [5.72, 6.74, 12.51], [1.91, 6.74, 12.51], [0.0, 2.7, 12.51], [3.81, 0.0, 12.51], [3.81, 7.63, 12.51], [0.0, 5.85, 12.51], [3.81, 3.16, 12.51], [0.0, 10.32, 12.51], [5.39, 5.39, 14.09], [6.05, 8.09, 14.09], [1.58, 8.09, 14.09], [2.23, 5.39, 14.09], [3.81, 9.44, 14.42], [0.0, 4.04, 14.42], [3.81, 4.04, 14.42], [0.0, 9.44, 14.42], [2.23, 2.7, 14.75], [1.58, 0.0, 14.75], [6.05, 0.0, 14.75], [5.39, 2.7, 14.75], [1.91, 6.74, 16.33], [5.72, 6.74, 16.33], [1.91, 1.35, 16.33], [5.72, 1.35, 16.33], [3.81, 8.09, 16.33], [0.0, 5.39, 16.33], [0.0, 2.23, 16.33], [3.81, 0.46, 16.33], [0.0, 8.55, 16.33], [3.81, 4.93, 16.33], [1.58, 0.0, 17.91], [2.23, 2.7, 17.91], [5.39, 2.7, 17.91], [6.05, 0.0, 17.91], [0.0, 4.04, 18.23], [3.81, 9.44, 18.23], [0.0, 9.44, 18.23], [3.81, 4.04, 18.23], [6.05, 8.09, 18.56], [5.39, 5.39, 18.56], [2.23, 5.39, 18.56], [1.58, 8.09, 18.56], [5.72, 1.35, 20.14], [1.91, 1.35, 20.14], [5.72, 6.74, 20.14], [1.91, 6.74, 20.14], [0.0, 2.7, 20.14], [3.81, 0.0, 20.14], [3.81, 7.63, 20.14], [0.0, 5.85, 20.14], [3.81, 3.16, 20.14], [0.0, 10.32, 20.14], [5.31, 5.4, 21.63], [6.08, 8.2, 21.57], [1.6, 8.12, 21.71], [2.22, 5.44, 21.76], [3.88, 9.21, 21.97], [7.57, 4.16, 22.08], [3.8, 4.13, 22.15], [0.01, 9.38, 22.01], [2.21, 2.73, 22.4], [1.64, 0.01, 22.38], [5.99, 0.03, 22.31], [5.46, 2.79, 22.34], [1.85, 6.66, 24.0], [5.62, 6.49, 24.69], [1.82, 1.33, 23.84], [5.86, 1.39, 23.74], [3.84, 8.26, 24.11], [7.49, 5.55, 23.85], [0.03, 2.24, 24.01], [3.87, 1.19, 24.29], [0.02, 8.45, 23.92], [3.8, 5.12, 24.02], [1.61, 10.53, 25.27], [6.27, 10.68, 25.08], [3.99, 10.09, 25.71], [7.58, 9.3, 25.73], [5.63, 8.58, 26.44], [0.29, 7.14, 26.3], [4.8, 5.19, 44.39], [3.06, 5.42, 44.61], [2.39, 4.47, 43.17], [5.58, 6.3, 43.14], [4.93, 5.37, 41.57], [3.03, 5.37, 41.59], [2.39, 4.47, 40.06], [5.57, 6.28, 40.06], [4.93, 5.37, 38.52], [3.03, 5.37, 38.52], [2.39, 4.47, 36.99], [5.57, 6.27, 36.99], [4.93, 5.37, 35.46], [3.03, 5.37, 35.46], [2.39, 4.47, 33.92], [5.57, 6.27, 33.92], [4.94, 5.38, 32.37], [3.03, 5.38, 32.38], [2.38, 4.49, 30.84], [5.57, 6.26, 30.83], [4.96, 5.38, 29.22], [3.06, 5.4, 29.26], [2.26, 4.3, 28.0], [5.6, 6.23, 27.74], [4.8, 10.58, 44.39], [3.06, 0.03, 44.61], [2.39, 9.86, 43.17], [5.58, 0.91, 43.14], [4.93, 10.76, 41.57], [3.03, 10.76, 41.59], [2.39, 9.86, 40.06], [5.57, 0.88, 40.06], [4.93, 10.76, 38.52], [3.03, 10.77, 38.52], [2.39, 9.86, 36.99], [5.57, 0.88, 36.99], [4.93, 10.76, 35.46], [3.03, 10.77, 35.46], [2.39, 9.86, 33.92], [5.57, 0.88, 33.92], [4.94, 10.76, 32.4], [3.03, 10.78, 32.4], [2.38, 9.84, 30.91], [5.56, 0.87, 30.87], [4.93, 10.72, 29.32], [3.03, 0.02, 29.35], [2.22, 9.66, 28.19], [5.55, 0.89, 27.82], [7.34, 3.39, 44.39], [5.6, 3.63, 44.61], [4.93, 2.68, 43.17], [0.5, 4.5, 43.14], [7.47, 3.57, 41.57], [5.57, 3.57, 41.59], [4.93, 2.68, 40.06], [0.49, 4.48, 40.06], [7.47, 3.57, 38.52], [5.57, 3.58, 38.52], [4.93, 2.67, 36.99], [0.49, 4.48, 36.99], [7.47, 3.57, 35.46], [5.57, 3.58, 35.46], [4.93, 2.67, 33.92], [0.49, 4.48, 33.92], [7.48, 3.59, 32.37], [5.57, 3.58, 32.38], [4.93, 2.67, 30.87], [0.48, 4.48, 30.83], [7.48, 3.63, 29.23], [5.59, 3.6, 29.3], [4.79, 2.51, 28.06], [0.52, 4.55, 27.77], [7.34, 8.79, 44.39], [5.6, 9.02, 44.61], [4.93, 8.07, 43.17], [0.5, 9.89, 43.14], [7.47, 8.96, 41.57], [5.57, 8.97, 41.59], [4.93, 8.07, 40.06], [0.49, 9.87, 40.06], [7.47, 8.96, 38.52], [5.57, 8.97, 38.52], [4.93, 8.07, 36.99], [0.49, 9.87, 36.99], [7.47, 8.96, 35.46], [5.57, 8.97, 35.46], [4.93, 8.07, 33.92], [0.49, 9.87, 33.92], [7.47, 8.95, 32.4], [5.56, 8.96, 32.39], [4.92, 8.05, 30.86], [0.48, 9.87, 30.89], [7.43, 8.93, 29.36], [5.56, 8.95, 29.33], [4.97, 7.93, 27.83], [0.47, 9.92, 27.91], [2.25, 1.6, 44.39], [0.51, 1.83, 44.61], [7.47, 0.88, 43.17], [3.04, 2.71, 43.14], [2.39, 1.77, 41.57], [0.48, 1.78, 41.59], [7.47, 0.88, 40.06], [3.03, 2.68, 40.06], [2.39, 1.78, 38.52], [0.49, 1.78, 38.52], [7.47, 0.88, 36.99], [3.03, 2.68, 36.99], [2.39, 1.78, 35.46], [0.49, 1.78, 35.46], [7.47, 0.88, 33.92], [3.03, 2.68, 33.92], [2.39, 1.79, 32.38], [0.49, 1.79, 32.39], [7.46, 0.88, 30.89], [3.02, 2.69, 30.85], [2.38, 1.79, 29.28], [0.49, 1.83, 29.32], [7.31, 0.75, 28.1], [3.04, 2.68, 27.79], [2.25, 6.99, 44.39], [0.51, 7.22, 44.61], [7.47, 6.27, 43.17], [3.04, 8.1, 43.14], [2.39, 7.16, 41.57], [0.48, 7.17, 41.59], [7.47, 6.27, 40.06], [3.03, 8.07, 40.06], [2.39, 7.17, 38.52], [0.49, 7.17, 38.52], [7.47, 6.27, 36.99], [3.03, 8.07, 36.99], [2.39, 7.17, 35.46], [0.49, 7.17, 35.46], [7.47, 6.27, 33.92], [3.03, 8.07, 33.92], [2.39, 7.17, 32.38], [0.48, 7.17, 32.38], [7.48, 6.28, 30.81], [3.02, 8.06, 30.84], [2.39, 7.18, 29.23], [0.49, 7.19, 29.26], [7.46, 6.28, 27.67], [3.1, 8.17, 27.77]], "largest_force_eV_per_A": 0.073}, "notes_on_the_results": {"warnings": ["La₂Zr₂O₇'s bare levels, and so the dipole, are those of its partly filled plane, and may be far from a real surface's. So may the line-up, where the crystals hardly bond.", "Alone, the slab of SiC has states deep in its gap, as a face that isn't fully reconstructed does. Its bare levels, the dipole and the work may therefore be far from a real surface's, and so may the line-up where the crystals hardly bond.", "The joined cell has rearranged, moving an atom of O in La₂Zr₂O₇ by 1.6 Å, and another search could end elsewhere."]}, "run_times": ["structure search with the learned potential PET-MAD and D3 (254 atoms): 1,329 s on 16 vCPUs (AMD EPYC).", "r²SCAN+rVV10 potentials and edges of a bulk crystal in our DFT code, 2 runs (2 to 22 atoms): 6 to 9 s each on 16 vCPUs (AMD EPYC, Intel Xeon).", "HSE06 band edges of a bulk crystal in our DFT code (22 atoms): 13 s on 60 vCPUs (AMD EPYC).", "HSE06 band edges of a bulk crystal in our DFT code (2 atoms): 8 s on 16 vCPUs (Intel Xeon).", "r²SCAN+rVV10 relaxation of a slab in our DFT code, 3 runs (110 to 254 atoms): 60 to 498 s each on 16 vCPUs (AMD EPYC).", "r²SCAN+rVV10 single point of a slab in our DFT code, 3 runs (110 to 254 atoms): 38 to 328 s each on 16 vCPUs (AMD EPYC)."]}